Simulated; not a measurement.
{"series": "Paramagnetic pairs with C on a site of O in Hf₀.₅Zr₀.₅O₂ in hafnia's polar orthorhombic form, with Hf and Zr in alternate (001) planes, at the charge +2", "what_changes": "its partner (a small v is a vacancy)", "about": "These values are gathered from the members' own records, and the series may have further members that aren't given here. A pair of members is compared in the methods that have both. The methods disagree on it if two put it in opposite orders, each by more than any stated margin, and it's otherwise too close to tell if one is within that margin. Signs are counted likewise. A percentage is null where the mean size is within the margin. Agreement between methods doesn't show that they're right.", "quantities": [{"quantity": "the principal hyperfine coupling of ¹⁷⁷Hf, for the shell and along the axis where it's largest in HSE06, in MHz", "methods_and_checks": ["These are calculated by DFT in VASP, in HSE06, a dielectric-dependent PBE0, r²SCAN and PBEsol, all at HSE06's static structure, with no spin–orbit coupling. Even in the hybrids, a small isotropic part can be off by tens of per cent or more for that reason, as each record's tests on radicals show. Each cell has one k-point. For the same spin density a coupling goes as 1/S. Against measured couplings, HSE06's median error in size was 7% for nuclei other than transition-metal guests' own, which passed our check, and 39% for those, which missed it: d³ and d⁵ ions were too small, and the d⁷ and d⁸ ions of Co, Ni and Cu too large."], "members": [{"member": "Sc_Hf, S = 1/2", "note": "on site 1 of O's 4 kinds (1 Hf and 2 Zr at a mean 2.11 Å in the crystal); a small coupling of Zr is rough", "HSE06": 7.98, "DD-PBE0": 8.23, "r²SCAN": 7.16, "PBEsol": 9.62}, {"member": "Y_Zr, S = 1/2", "note": "on site 4 of O's 4 kinds (2 Hf and 2 Zr at a mean 2.19 Å in the crystal); a small coupling of Zr is rough", "HSE06": 65.9, "DD-PBE0": 65.2, "r²SCAN": 60.9}]}, {"quantity": "the principal hyperfine coupling of ¹⁷O, for the shell and along the axis where it's largest in HSE06, in MHz", "methods_and_checks": ["These are calculated by DFT in VASP, in HSE06, a dielectric-dependent PBE0, r²SCAN and PBEsol, all at HSE06's static structure, with no spin–orbit coupling. Even in the hybrids, a small isotropic part can be off by tens of per cent or more for that reason, as each record's tests on radicals show. Each cell has one k-point. For the same spin density a coupling goes as 1/S. Against measured couplings, HSE06's median error in size was 7% for nuclei other than transition-metal guests' own, which passed our check, and 39% for those, which missed it: d³ and d⁵ ions were too small, and the d⁷ and d⁸ ions of Co, Ni and Cu too large."], "members": [{"member": "Sc_Hf, S = 1/2", "note": "on site 1 of O's 4 kinds (1 Hf and 2 Zr at a mean 2.11 Å in the crystal); a small coupling of Zr is rough", "HSE06": -52.5, "DD-PBE0": -50.9, "r²SCAN": -57.9, "PBEsol": -41.9}, {"member": "Y_Zr, S = 1/2", "note": "on site 4 of O's 4 kinds (2 Hf and 2 Zr at a mean 2.19 Å in the crystal); a small coupling of Zr is rough", "HSE06": -42.2, "DD-PBE0": -41.1, "r²SCAN": -48.6, "PBEsol": -33.9}], "agreement": {"margin": 1.0, "all methods": {"on_each_member's_sign": {"agree": 2, "disagree": 0}, "on_each_pair's_order": {"agree": 1, "disagree": 0}}, "DD-PBE0 against HSE06": {"on_each_member's_sign": {"agree": 2, "disagree": 0}, "on_each_pair's_order": {"agree": 1, "disagree": 0}, "mean_difference": 1.35, "mean_absolute_difference_as_percent_of_the_mean_size": 2.9, "mean_absolute_difference_in_changes_between_members_as_percent_of_their_mean_size": 4.9}, "r²SCAN against HSE06": {"on_each_member's_sign": {"agree": 2, "disagree": 0}, "on_each_pair's_order": {"agree": 1, "disagree": 0}, "mean_difference": -5.9, "mean_absolute_difference_as_percent_of_the_mean_size": 12.5, "mean_absolute_difference_in_changes_between_members_as_percent_of_their_mean_size": 9.7}, "PBEsol against HSE06": {"on_each_member's_sign": {"agree": 2, "disagree": 0}, "on_each_pair's_order": {"agree": 1, "disagree": 0}, "mean_difference": 9.45, "mean_absolute_difference_as_percent_of_the_mean_size": 20.0, "mean_absolute_difference_in_changes_between_members_as_percent_of_their_mean_size": 22.3}}}, {"quantity": "the principal hyperfine coupling of ⁹¹Zr, for the shell and along the axis where it's largest in HSE06, in MHz", "methods_and_checks": ["These are calculated by DFT in VASP, in HSE06, a dielectric-dependent PBE0, r²SCAN and PBEsol, all at HSE06's static structure, with no spin–orbit coupling. Even in the hybrids, a small isotropic part can be off by tens of per cent or more for that reason, as each record's tests on radicals show. Each cell has one k-point. For the same spin density a coupling goes as 1/S. Against measured couplings, HSE06's median error in size was 7% for nuclei other than transition-metal guests' own, which passed our check, and 39% for those, which missed it: d³ and d⁵ ions were too small, and the d⁷ and d⁸ ions of Co, Ni and Cu too large."], "members": [{"member": "Sc_Hf, S = 1/2", "note": "on site 1 of O's 4 kinds (1 Hf and 2 Zr at a mean 2.11 Å in the crystal); a small coupling of Zr is rough", "HSE06": -22.6, "DD-PBE0": -20.3}, {"member": "Y_Zr, S = 1/2", "note": "on site 4 of O's 4 kinds (2 Hf and 2 Zr at a mean 2.19 Å in the crystal); a small coupling of Zr is rough", "HSE06": -9.9}]}]}